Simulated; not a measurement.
{"formula": "Cm2GeMoO8", "space_group": "I-4", "property": "effective masses", "method": {"name": "r²SCAN without spin–orbit coupling or phonons, as the bare bands' conductivity masses, averaged over each edge's carriers at 300 K", "program": "The DFT code and BoltzTraP2 26.3.1"}, "notes": ["A carrier's mass is the harmonic mean over directions.", "The distance to the next band is the least at one k-point, among the states within 0.1 eV of the edge.", "A density-of-states mass is that of one band with both spins which would hold as many carriers.", "The moments are held in their order, which a real crystal may have lost at 300 K. Another order, even of nearly the same energy, can halve or double a heavy mass.", "In reality an actinide's 5f bands are much changed by spin–orbit coupling and by correlation, which are left out, so the figures for any edge that is made of them are only a rough guide.", "Coordinates of k are in the reciprocal axes of the conventional cell.", "The remaining notes are on the crystal's structure and ground state.", "Nearly all the compounds of Cm from which the hull is built are copies of like elements' compounds, so a missing competing phase is likelier than usual.", "The gap in r²SCAN is typically 20 to 30% too narrow, by our tests.", "With spin–orbit coupling a gap in r²SCAN is usually too narrow, so it needn't be nearer the real one than the gap without.", "r²SCAN can choose the wrong magnetic order, or give one to a crystal that really has none."], "caution": "Some of these results are doubtful; see the notes after them.", "values": {"electron_mass_mₑ": 3.9, "electron_masses_by_direction_mₑ": {"in the ab plane": 2.7, "along c": 35}, "electron_density_of_states_mass_mₑ": 5.6, "effective_density_of_conduction_states_at_300_K_per_cm3": 3.3e+20, "conduction_bottom_at": "zone-boundary point k = (0.5, 0.5, 0)", "distance_to_the_next_conduction_band_of_its_spin_eV": 0.05, "distance_to_the_conduction_bottom_of_the_other_spin_eV": 0.03, "hole_mass_mₑ": 9.7, "hole_masses_by_direction_mₑ": {"in the ab plane": 9.3, "along c": 10}, "hole_density_of_states_mass_mₑ": 16, "effective_density_of_valence_states_at_300_K_per_cm3": 1.7e+21, "valence_top_at": "near k = (0.33, 0.28, 1)", "distance_to_the_next_valence_band_of_its_spin_eV": 0.01, "distance_to_the_valence_top_of_the_other_spin_eV": 0.0}, "structure": {"cell": {"a": 5.199, "c": 11.376}, "sites": [["Cm", "2a", 0, 0, 0], ["Cm", "2c", 0, 0.5, 0.25], ["Ge", "2b", 0, 0, 0.5], ["Mo", "2d", 0, 0.5, 0.75], ["O", "8g", 0.1479, 0.2466, 0.8305], ["O", "8g", 0.1591, 0.7609, 0.4148]], "relaxed_in": "r²SCAN", "starting_structure": "a guess, made by putting other elements into another crystal's structure, with its cell estimated from like compounds, by learned potentials and a fit to DFT's volumes"}, "ground_state": {"method": "r²SCAN", "program": "dft", "energy_above_hull_meV_per_atom": 0, "magnetic_order": "ferrimagnetic"}, "notes_on_the_results": {"notes": ["The remaining notes are on the crystal's structure and ground state.", "Its opposed Cm moments are equal, as in an antiferromagnet, and it counts as ferrimagnetic only because no symmetry relates their sites."], "on_the_method": {"known_error": "We have no test on magnets or on bands as narrow as its electrons' and holes', whose masses depend strongly on the functional, and whose real carriers often hop as small polarons."}}, "run_times": {"this_property": ["r²SCAN single point with band energies, 5 runs (12 atoms, 256 k-points, spin-polarised): from 18 s (bands at 15 k-points) to 1.7 min (bands at 320 k-points) on 16 vCPUs, summing to 4.7 min.", "r²SCAN single point with band energies (12 atoms, 256 k-points, bands at 1 k-point, spin-polarised): 2.0 min on 4 vCPUs (Intel Xeon).", "BoltzTraP2, band interpolation and Boltzmann transport (12 atoms, 15 bands, 329 irreducible k-points): 16 s on 4 vCPUs (AMD EPYC).", "Together these used 84 vCPU-minutes."]}}